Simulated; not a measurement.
{"formula": "Ba4GdPd3O12", "space_group": "C2/m", "property": "magnetic ground state among collinear orders", "method": {"name": "r²SCAN", "program": "dft", "known_error": "On compounds whose moments are Gd's in our tests, it told rightly whether a magnet has a net moment or is an antiferromagnet in 74 of 88, and gave a net moment to 14 of the 68 antiferromagnets. Its competing phases and elements may have used any of our builds. Put on one zero, their energies agreed within 0.13 meV per atom in nine of ten, but about one magnetic run in fifty ended in another state."}, "notes": ["The moments are spins alone, and a site's is that within a sphere whose radius is about 0.4 of its atom's shortest bond.", "A label such as Pd1 counts that element's sites, in the structure's order.", "The polarisation is averaged over about 0.1 eV.", "Without a U, r²SCAN can turn an insulating oxide or halide with moments into a metal.", "r²SCAN can choose the wrong magnetic order in a metal."], "caution": "Some of these results are doubtful; see the notes after them.", "values": {"magnetic_order": "ferromagnetic", "kind_of_order_is_decided_in_this_method": true, "net_moment_μB_per_formula_unit": 6.0, "magnetisation_T": 0.23, "site_moments_μB": {"Gd": 6.79, "Pd1": -0.06, "Pd2": -0.12, "O1": -0.08, "O2": -0.03, "O3": -0.06, "O4": -0.03}, "spin_polarisation_at_fermi_level_percent": 89, "whole_band_gap_of_the_insulating_spin_eV": 2.21, "list_of_orders": [{"order": "parallel spins", "energy_meV_per_magnetic_atom": 0}, {"order": "spins opposed in none of the Gd–Gd pairs at 5.87 Å and all at 10.47 Å", "energy_meV_per_magnetic_atom": 7.3}, {"order": "spins opposed in 2/3 of the Gd–Gd pairs at 5.87 Å and none at 10.47 Å", "energy_meV_per_magnetic_atom": 16.7}, {"order": "spins opposed in 1/3 of the Gd–Gd pairs at 5.87 Å and none at 10.47 Å", "energy_meV_per_magnetic_atom": 18.8}]}, "structure": {"cell": {"a": 10.178, "b": 5.858, "c": 10.835, "beta": 112.49}, "sites": [["Ba", "4i", 0.1301, 0, 0.3804], ["Ba", "4i", 0.2756, 0, 0.8581], ["Gd", "2a", 0, 0, 0], ["Pd", "2d", 0, 0.5, 0.5], ["Pd", "4i", 0.4294, 0, 0.2368], ["O", "4i", 0.2366, 0, 0.1001], ["O", "4i", 0.378, 0, 0.6076], ["O", "8j", 0.0117, 0.2592, 0.8555], ["O", "8j", 0.1144, 0.2751, 0.6402]], "relaxed_in": "r²SCAN", "starting_structure": "a guess, made by putting other elements into another crystal's structure, and relaxing or resizing it with learned potentials"}, "ground_state": {"method": "r²SCAN", "program": "dft", "energy_above_hull_meV_per_atom": 4}, "notes_on_the_results": {"notes": ["By their coarse meshes of k-points, the list's energies can be several meV off.", "This is the lowest state found from 12 collinear starts. The list's distances and energies, per Gd, are from rougher runs with fewer k-points, on the structure relaxed from parallel spins. With the full k-points, and relaxed only where that promised a gain, the best other state lies 6.8 meV per Gd higher. The list leaves out further states, from +28 up.", "The ground state's Fermi level lies about 0.2 eV below a gap of about 2.0 eV, with 1 hole between them for every 20 atoms. A functional without exact exchange, or a high symmetry, can spread out a carrier that the real crystal traps. It is a half-metal, with its gap in the minority spin. The polarisation's average reaches an edge of that gap, so the polarisation isn't a half-metal's 100% in the other spin, and the crystal may only be near one."]}}